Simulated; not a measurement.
{"formula": "Ag5InF8", "space_group": "I-4", "property": "effective masses", "method": {"name": "r²SCAN without spin–orbit coupling or phonons, as the bare bands' conductivity masses, averaged over each edge's carriers at 300 K", "program": "The DFT code and BoltzTraP2 26.3.1"}, "notes": ["A carrier's mass is the harmonic mean over directions.", "The distance to the next band is the least at one k-point, among the states within 0.1 eV of the edge.", "Spin–orbit coupling on its heavy atoms can change the masses markedly.", "Values are capped at 50 mₑ. A heavier mass is only rough, and the interpolation's noise can make it far too light.", "Coordinates of k are in the reciprocal axes of the conventional cell.", "The remaining notes are on the crystal's structure and ground state.", "r²SCAN puts Cu's and Ag's filled d levels too high, so such a compound's gap is typically 1 to 2 eV too narrow, and can close."], "caution": "Some of these results are doubtful; see the notes after them.", "values": {"electron_mass_mₑ": 0.43, "electron_masses_by_direction_mₑ": {"in the ab plane": 0.43, "along c": 0.41}, "electron_density_of_states_mass_mₑ": 0.42, "effective_density_of_conduction_states_at_300_K_per_cm3": 6.9e+18, "conduction_bottom_at": "Γ", "distance_to_the_next_conduction_band_eV": 4.94, "hole_mass_mₑ": 4.9, "hole_masses_by_direction_mₑ": {"in the ab plane": 3.3, "along c": "over 50"}, "hole_density_of_states_mass_mₑ": 10, "effective_density_of_valence_states_at_300_K_per_cm3": 8.1e+20, "valence_top_at": "zone-boundary point k = (0.5, 0.5, 0.5)", "distance_to_the_next_valence_band_eV": 0.4}, "structure": {"cell": {"a": 7.119, "c": 7.281}, "sites": [["Ag", "2a", 0, 0, 0], ["Ag", "8g", 0.0956, 0.2536, 0.6638], ["In", "2c", 0, 0.5, 0.25], ["F", "8g", 0.0533, 0.3268, 0.995], ["F", "8g", 0.0703, 0.2185, 0.3309]], "relaxed_in": "r²SCAN", "starting_structure": "a guess, made by putting other elements into another crystal's structure, and relaxing or resizing it with learned potentials"}, "ground_state": {"method": "r²SCAN", "program": "dft", "energy_above_hull_meV_per_atom": 14, "magnetic_order": "none"}, "notes_on_the_results": {"notes": ["Holes, whose edge lies at the zone-boundary point k = (0.5, 0.5, 0.5): 3.31 mₑ in the ab plane and 350 along c, with a harmonic mean of 4.95. Their density-of-states mass, with all bands and valleys, is 10.1 mₑ. At the edge's own wavevector, the next band lies 0.49 eV lower. Among the states within 0.1 eV of the edge, that vertical distance falls to about 0.40 eV.", "The gap of these bands, 0.56 eV, is well under HSE06's with spin–orbit coupling, 1.84, so their edges may be other states than the real ones, or have other shapes.", "The remaining notes are on the crystal's structure and ground state.", "Learned potentials relaxed some other structures of this formula and put them higher, and DFT didn't calculate them, so one may still be lower."], "on_the_method": {"known_error": "We have no test on bands as narrow as its holes', whose masses depend strongly on the functional, and whose real carriers often hop as small polarons."}}, "run_times": {"this_property": ["r²SCAN single point with band energies, 3 runs (14 atoms, 108 k-points): from 10 s (bands at 1 k-point) to 22 s (bands at 42 k-points) on 4 vCPUs (AMD EPYC), summing to 46 s.", "r²SCAN single point with band energies, 4 runs (14 atoms, 108 k-points): from 8 s (bands at 75 k-points) to 26 s (bands at 320 k-points) on 16 vCPUs (AMD EPYC), summing to 78 s.", "BoltzTraP2, band interpolation and Boltzmann transport (14 atoms, 3 bands, 331 irreducible k-points): 11 s on 4 vCPUs (Intel Xeon).", "Together these used 25 vCPU-minutes."]}}